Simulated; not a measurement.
{"subject": "Diffusion of Ag in place of Ru, with one Ru vacancy, along the Σ3 (111)[1-10] symmetric tilt boundary of RuAl (CsCl type)", "series": ["Vacancies, alone or with a guest, diffusing along the Σ3 (111)[1-10] symmetric tilt boundary of RuAl (CsCl type), in which the moving element changes", "Diffusion of Ag in place of Ru, with one Ru vacancy, along grain boundaries of RuAl (CsCl type), in which the boundary changes"], "method": "Plane-wave PAW r²SCAN, at a cutoff of 450 eV, with no spin–orbit coupling, zero-point energy, tunnelling or entropy. The periodic cell has 112 sites and one defect, 8.4 Å from its images. Its size is fixed, as are the atoms at its second boundary, 12.5 Å away. The perfect crystal's cell has 128 sites, and meshes that are about as dense. The perfect crystal's lowest form was also relaxed in r²SCAN in a cell of 432 sites. That changes its lowest energy by -0.14 eV in r²SCAN, and the segregation energies count from there. PBEsol and RPBE take r²SCAN's change. The perfect crystal's barriers are still the smaller cell's. A learned potential proposed the defect's forms and the hops between them, some of several atoms at once, within about 4.5 Å of the boundary. An optimiser of ours then relaxed on r²SCAN's forces the forms that might be lowest, and the forms and saddles of the lowest routes, aiming at 0.03 eV/Å, on 6 k-points and with a Gaussian smearing of 0.25 eV. Those runs had no spin. It passed by those of the host's hops that the potential, corrected by the case's DFT results, put about 0.3 eV or more under their route's top. Hops in which atoms pass from site to site in a ring round the cell, or that take an antisite about half its width from the rest of the defect, were left out. Each relaxed hop was traced from end to end, in steps that move no atom by more than about 1 Å, so a short one may have no points but its ends and its top. No frequencies were calculated. Each energy is a single point on 39 k-points, with a search for lower electronic states, extrapolated from a smearing of 0.15 eV. There the program solves a few k-points and interpolates to the rest, and the search's trials take a coarser mesh. The other methods are such single points on r²SCAN's deciding structures, on 39 k-points, scaled to their own volume of RuAl: PBEsol (360 eV, lengths × 0.9975) and RPBE (360 eV, lengths × 1.0131). Lengths, charges and moments are r²SCAN's. A route is a chain of hops that carries Ag on without end, at least partly along the named direction, and its migration barrier is its highest point over that defect's lowest form. A guest and its vacancy or extra atom travel together, within about half the cell's width, so routes on which they part are left out. Of the host's atoms only Ru was sent from site to site, so forms and routes with antisites weren't sought, though any that turned up count. They could raise or lower the barrier. Each migration barrier counts from the lowest state in its own cell, so where the boundary binds the mover it can have a higher one than the crystal and still carry more.", "known_errors": "In random cases without a gap, a second search, twice as hard and on another potential, changed the easiest direction's value by 0.03 eV on average (2% of the mean value), and by over 0.1 eV in 4 of 32, and the other direction's by 0.02 eV on average (1% of the mean value), and by over 0.1 eV in 3 of 32. In tests, mostly of metals' grain boundaries, a new search in a cell of about twice the area changed the easiest direction's value by 0.15 eV on average (8% of the mean value), and by over 0.1 eV in 7 of 12, and the other direction's by 0.13 eV on average (6% of the mean value), and by over 0.1 eV in 3 of 11. One ordered boundary or interface at 0 K isn't a real one, which is more disordered and has many routes. ", "lab_check": "Too few measurements could be compared to pass or fail our migration barriers in conducting compounds. The mean error of r²SCAN was 1.56 eV for 3 loosely measured activation energies of guests in films of TiN (205% of their size, with all of ours too high). Such measurements disagree widely, and a film may have open gaps between its grains.", "clean_boundary": {"method": "r²SCAN", "crystal": "CsCl type", "sigma": 3, "disorientation_deg": 60.0, "energy_J_m2": 1.557, "excess_volume_A": 0.43, "roomiest_hole_radius_A": 2.08, "roomiest_hole_radius_in_the_bulk_A": 1.67, "repeat_in_coincidence_cells": 1, "found_by": "A search of 1,140 trials on interatomic potentials, ranked by the learned PET-MAD, varied the grains' slide, the boundary's number of atoms and its repeat, at the crystal's composition. r²SCAN relaxed the lowest candidates, and this is the lowest of those that ended soundly, or the simplest that ties with it."}, "in_the_perfect_crystal": [{"defect": "Ag in place of Ru, with one Ru vacancy", "searched": {"PET-MAD": {"starts": 20, "forms": 8, "paths": 9}, "r²SCAN": {"forms": 6, "paths": 4, "further_tops_looked_at": 1}}, "forms": [{"form": "A", "Ag": {"neighbours_A": {"Al": [2.7, 2.7, 2.7, 2.7, 2.7, 2.7, 2.7, 2.7], "Ru": [2.92, 2.92, 2.92, 2.92, 2.96]}, "next_atom_beyond_those_A": 4.21, "Voronoi_volume_A3": 14.8, "from_the_nearest_Ru_site_A": 0.0, "Bader_charge_e": -1.04}, "emptiest_Ru_site_before_it_was_emptied": {"neighbours_A": {"Al": [2.58, 2.58, 2.58, 2.58, 2.58, 2.58, 2.58, 2.58], "Ru": [2.98, 2.98, 2.98, 2.98, 2.98, 2.98]}, "next_atom_beyond_those_A": 4.22, "Voronoi_volume_A3": 13.3}, "nearest_atom_to_that_site_now_A": 2.61, "Ag_to_that_A": 2.98, "over_the_lowest_form_eV": {"r²SCAN": 0.0}}, {"form": "B", "Ag": {"neighbours_A": {"Al": [2.69, 2.69, 2.69, 2.69, 2.69, 2.7, 2.7, 2.7], "Ru": [2.93, 2.93, 2.94, 2.94, 2.94, 2.94]}, "next_atom_beyond_those_A": 4.22, "Voronoi_volume_A3": 14.4, "from_the_nearest_Ru_site_A": 0.0, "Bader_charge_e": -0.95}, "emptiest_Ru_site_before_it_was_emptied": {"neighbours_A": {"Al": [2.58, 2.58, 2.58, 2.58, 2.58, 2.58, 2.58, 2.58], "Ru": [2.98, 2.98, 2.98, 2.98, 2.98, 2.98]}, "next_atom_beyond_those_A": 4.22, "Voronoi_volume_A3": 13.3}, "nearest_atom_to_that_site_now_A": 2.58, "Ag_to_that_A": 5.97, "over_the_lowest_form_eV": {"r²SCAN": 0.08}}, {"form": "C", "Ag": {"neighbours_A": {"Al": [2.69, 2.69, 2.69, 2.69, 2.69, 2.69, 2.7, 2.7], "Ru": [2.93, 2.93, 2.94, 2.94, 2.95, 2.95]}, "next_atom_beyond_those_A": 4.22, "Voronoi_volume_A3": 14.4, "from_the_nearest_Ru_site_A": 0.0, "Bader_charge_e": -0.98}, "emptiest_Ru_site_before_it_was_emptied": {"neighbours_A": {"Al": [2.58, 2.58, 2.58, 2.58, 2.58, 2.58, 2.58, 2.58], "Ru": [2.98, 2.98, 2.98, 2.98, 2.98, 2.98]}, "next_atom_beyond_those_A": 4.22, "Voronoi_volume_A3": 13.3}, "nearest_atom_to_that_site_now_A": 2.55, "Ag_to_that_A": 4.22, "over_the_lowest_form_eV": {"r²SCAN": 0.12}}], "main_hops": [{"hop": 1, "between_forms": ["A", "A"], "atoms_that_move_A": [["Ag", 2.98]], "Ag_at_the_top": {"neighbours_A": {"Al": [2.45, 2.45, 2.45, 2.45]}, "next_atom_beyond_those_A": 3.28, "Voronoi_volume_A3": 18.6, "Bader_charge_e": -0.91}, "top_over_its_two_ends_eV": {"r²SCAN": [1.57, 1.57]}, "top_over_the_lowest_form_eV": {"r²SCAN": 1.57}}, {"hop": 2, "between_forms": ["one that isn't listed", "C"], "atoms_that_move_A": [["Ru", 2.95]], "Ru_at_the_top": {"neighbours_A": {"Al": [2.38, 2.38, 2.38, 2.38]}, "next_atom_beyond_those_A": 3.28, "Voronoi_volume_A3": 17.6, "Bader_charge_e": -1.57}, "top_over_the_lowest_form_eV": {"r²SCAN": 2.17}}, {"hop": 3, "between_forms": ["A", "C"], "atoms_that_move_A": [["Ru", 2.95]], "Ru_at_the_top": {"neighbours_A": {"Al": [2.38, 2.38, 2.39, 2.39]}, "next_atom_beyond_those_A": 3.26, "Voronoi_volume_A3": 17.8, "Bader_charge_e": -1.59}, "top_over_its_two_ends_eV": {"r²SCAN": [2.26, 2.15]}, "top_over_the_lowest_form_eV": {"r²SCAN": 2.26}}], "lowest_route_in_any_direction": {"hops_in_a_repeat": 9, "repeat_A": 2.98, "highest_hop": 3, "migration_barrier_eV": {"r²SCAN": 2.26, "PBEsol": 2.33, "RPBE": 2.09}}}], "at_the_boundary": [{"defect": "Ag in place of Ru, with one Ru vacancy", "searched": {"PET-MAD": {"starts": 50, "forms": 27, "paths": 74}, "r²SCAN": {"forms": 4, "paths": 4, "further_tops_looked_at": 8}}, "forms": [{"form": "A", "Ag": {"height_A": 0.89, "neighbours_A": {"Al": [2.69, 2.7, 2.7, 2.76, 2.76, 2.76, 2.78], "Ru": [2.96, 2.96, 2.96]}, "next_atom_beyond_those_A": 3.69, "Voronoi_volume_A3": 18.1, "from_the_nearest_Ru_site_A": 0.27, "Bader_charge_e": -0.89}, "emptiest_Ru_site_before_it_was_emptied": {"height_A": 1.16, "neighbours_A": {"Ru": [2.32, 2.83, 2.83, 2.83], "Al": [2.56, 2.56, 2.56, 2.6, 2.7, 2.7, 2.7]}, "next_atom_beyond_those_A": 3.96, "Voronoi_volume_A3": 13.6}, "nearest_atom_to_that_site_now_A": 2.05, "Ag_to_that_A": 2.05, "over_the_lowest_form_eV": {"r²SCAN": 0.0}}, {"form": "B", "Ag": {"height_A": 1.21, "neighbours_A": {"Al": [2.55, 2.62, 2.62, 2.62, 2.69, 2.69, 2.69], "Ru": [2.57, 2.82, 2.82, 2.82]}, "next_atom_beyond_those_A": 3.96, "Voronoi_volume_A3": 14.2, "from_the_nearest_Ru_site_A": 0.06, "Bader_charge_e": -1.3}, "emptiest_Ru_site_before_it_was_emptied": {"height_A": 1.16, "neighbours_A": {"Ru": [2.32, 2.83, 2.83, 2.83], "Al": [2.56, 2.56, 2.56, 2.6, 2.7, 2.7, 2.7]}, "next_atom_beyond_those_A": 3.96, "Voronoi_volume_A3": 13.6}, "nearest_atom_to_that_site_now_A": 1.82, "Ag_to_that_A": 4.84, "over_the_lowest_form_eV": {"r²SCAN": 1.39}}, {"form": "C", "Ag": {"height_A": 0.25, "neighbours_A": {"Al": [2.28, 2.44, 2.47, 2.52, 2.84], "Ru": [2.59, 2.8, 2.87, 2.94]}, "next_atom_beyond_those_A": 3.18, "Voronoi_volume_A3": 15.0, "from_the_nearest_Ru_site_A": 2.24, "Bader_charge_e": -1.27}, "emptiest_Ru_site_before_it_was_emptied": {"height_A": 1.16, "neighbours_A": {"Ru": [2.32, 2.83, 2.83, 2.83], "Al": [2.56, 2.56, 2.56, 2.6, 2.7, 2.7, 2.7]}, "next_atom_beyond_those_A": 3.96, "Voronoi_volume_A3": 13.6}, "nearest_atom_to_that_site_now_A": 2.15, "Ag_to_that_A": 2.24, "over_the_lowest_form_eV": {"r²SCAN": 3.25}}], "main_hops": [{"hop": 1, "between_forms": ["one that isn't listed", "B"], "atoms_that_move_A": [["Ru", 2.9]], "Ru_at_the_top": {"height_A": 1.79, "neighbours_A": {"Al": [2.35, 2.36, 2.42, 2.47], "Ru": [2.58]}, "next_atom_beyond_those_A": 2.91, "Voronoi_volume_A3": 16.3, "Bader_charge_e": -1.6}, "top_over_the_lowest_form_eV": {"r²SCAN": 3.14}}, {"hop": 2, "between_forms": ["C", "C"], "atoms_that_move_A": [["Ag", 0.8]], "Ag_at_the_top": {"height_A": 0.01, "neighbours_A": {"Al": [2.34, 2.35, 2.45, 2.65, 2.65], "Ru": [2.67, 2.67, 2.87, 2.87]}, "next_atom_beyond_those_A": 3.4, "Voronoi_volume_A3": 14.9, "Bader_charge_e": -1.26}, "top_over_its_two_ends_eV": {"r²SCAN": [0.02, 0.02]}, "top_over_the_lowest_form_eV": {"r²SCAN": 3.26}}, {"hop": 3, "between_forms": ["C", "B"], "atoms_that_move_A": [["Ag", 2.25]], "Ag_at_the_top": {"height_A": 0.51, "neighbours_A": {"Al": [2.27, 2.48, 2.5, 2.62], "Ru": [2.54]}, "next_atom_beyond_those_A": 2.95, "Voronoi_volume_A3": 15.8, "Bader_charge_e": -1.2}, "top_over_its_two_ends_eV": {"r²SCAN": [0.05, 1.91]}, "top_over_the_lowest_form_eV": {"r²SCAN": 3.3}}], "lowest_route_along_[1-10]": {"hops_in_a_repeat": 8, "repeat_A": {"[1-10]": 2.11, "[11-2]": 3.65}, "highest_hop": 3, "migration_barrier_eV": {"r²SCAN": 3.3, "PBEsol": 3.17, "RPBE": 3.03}}, "lowest_route_along_[11-2]": {"hops_in_a_repeat": 8, "repeat_A": {"[1-10]": 2.11, "[11-2]": 3.65}, "highest_hop": 3, "migration_barrier_eV": {"r²SCAN": 3.3, "PBEsol": 3.17, "RPBE": 3.03}}}], "result": {"in the perfect crystal": {"migration_barrier_eV": {"r²SCAN": 2.26, "PBEsol": 2.33, "RPBE": 2.09}}, "along [1-10]": {"migration_barrier_eV": {"r²SCAN": 3.3, "PBEsol": 3.17, "RPBE": 3.03}}, "along [11-2]": {"migration_barrier_eV": {"r²SCAN": 3.3, "PBEsol": 3.17, "RPBE": 3.03}}, "easiest_top_over_the_lowest_state_in_the_perfect_crystal_eV": {"r²SCAN": 2.28, "PBEsol": 2.04, "RPBE": 2.0}, "easiest_direction_less_the_perfect_crystal_eV": {"r²SCAN": 1.04, "PBEsol": 0.84, "RPBE": 0.94}, "with_the_segregation_energy_counted": {"about": "That difference plus the segregation energy is the change in the activation energy of the flux that this defect carries, while it's dilute and in equilibrium with the perfect crystal. A strongly bound one soon fills its sites, and then gains less. Another defect may carry more.", "easiest_direction_less_the_perfect_crystal_eV": {"r²SCAN": 0.02, "PBEsol": -0.29, "RPBE": -0.09}, "agreement": "In PBEsol and RPBE that flux has a lower activation energy along the boundary. In r²SCAN the difference is within 0.05 eV of zero. They span 0.31 eV, or 107% of the largest."}, "log10_rates": {"about": "The common logarithm of (kT/h) exp(−E/kT), per second, with that migration barrier as E. The prefactor is assumed, and entropies and correlation are left out, so it may be off by a few powers of ten. It's for a defect that is already there.", "at_100_C": {"easiest direction": {"r²SCAN": -31.7, "PBEsol": -29.9, "RPBE": -28.0, "spread": 3.7}, "perfect crystal": {"r²SCAN": -17.6, "PBEsol": -18.6, "RPBE": -15.3, "spread": 3.3}}, "at_400_C": {"easiest direction": {"r²SCAN": -11.6, "PBEsol": -10.6, "RPBE": -9.5, "spread": 2.1}, "perfect crystal": {"r²SCAN": -3.8, "PBEsol": -4.3, "RPBE": -2.5, "spread": 1.8}}}}, "structures": {"of": "Ag in place of Ru, with one Ru vacancy, at the boundary, relaxed in r²SCAN", "cell_A": [[8.4373, 0.0, 0.0], [4.2186, 7.3069, 0.0], [0.0, 0.0, 24.9677]], "boundary_at_z_A": 12.48, "symbols": "Al Al Al Al Al Al Al Al Al Al Al Al Ru Ru Ru Ru Ru Ru Ru Ru Al Al Al Al Al Al Al Al Al Al Al Al Al Al Al Al Al Al Al Al Al Al Al Al Al Al Al Al Al Al Al Al Al Al Al Al Al Al Al Al Al Al Al Al Ru Ru Ru Ru Ru Ru Ru Ru Ru Ru Ru Ru Ru Ru Ru Ru Ru Ru Ru Ru Ru Ru Ru Ru Ru Ru Ru Ru Ru Ru Ru Ru Ru Ru Ru Ru Ru Ru Ru Ru Ru Ru Ru Ru Ru Ru Ag", "lowest_form_A": [[4.22, 1.22, 0.0], [2.11, 2.44, 1.96], [2.11, 2.44, 23.01], [6.33, 4.87, 0.0], [4.22, 6.09, 1.96], [4.22, 6.09, 23.01], [8.44, 1.22, 0.0], [6.33, 2.44, 1.96], [6.33, 2.44, 23.01], [10.55, 4.87, 0.0], [8.44, 6.09, 1.96], [8.44, 6.09, 23.01], [2.11, 0.0, 1.16], [2.11, 0.0, 23.81], [4.22, 3.65, 1.16], [4.22, 3.65, 23.81], [6.33, 0.0, 1.16], [6.33, 0.0, 23.81], [8.44, 3.65, 1.16], [8.44, 3.65, 23.81], [2.11, -0.0, 3.76], [4.22, 1.22, 5.37], [2.11, 2.44, 7.13], [2.11, 0.0, 8.81], [4.24, 1.23, 10.5], [2.11, 2.6, 12.52], [4.16, 1.18, 14.43], [2.11, 0.0, 16.08], [2.11, 2.43, 17.84], [4.22, 1.22, 19.59], [2.11, -0.0, 21.19], [4.22, 3.65, 3.76], [6.33, 4.87, 5.37], [4.22, 6.09, 7.13], [4.22, 3.65, 8.74], [6.33, 4.84, 10.5], [4.08, 6.01, 12.52], [6.33, 4.95, 14.43], [4.23, 3.65, 16.25], [4.22, 6.09, 17.84], [6.33, 4.87, 19.59], [4.22, 3.65, 21.22], [6.33, -0.0, 3.76], [8.44, 1.22, 5.37], [6.33, 2.44, 7.12], [6.33, 0.0, 8.74], [8.41, 1.23, 10.5], [6.33, 2.44, 12.45], [8.5, 1.18, 14.43], [6.33, 0.02, 16.25], [6.33, 2.44, 17.83], [8.44, 1.22, 19.59], [6.33, 0.0, 21.22], [8.44, 3.65, 3.76], [10.55, 4.87, 5.37], [8.44, 6.09, 7.13], [8.44, 3.65, 8.74], [10.55, 4.87, 10.52], [8.58, 6.01, 12.52], [10.55, 4.87, 14.47], [8.43, 3.65, 16.25], [8.43, 6.09, 17.84], [10.55, 4.87, 19.61], [8.44, 3.65, 21.22], [4.22, 1.22, 2.62], [2.11, 2.43, 4.5], [2.11, 0.0, 6.27], [4.2, 1.21, 8.01], [2.11, 2.43, 9.91], [2.11, 2.46, 15.09], [4.2, 1.21, 16.95], [2.11, 0.0, 18.68], [2.11, 2.43, 20.47], [4.22, 1.22, 22.35], [6.33, 4.87, 2.62], [4.22, 6.09, 4.5], [4.22, 3.65, 6.25], [6.33, 4.89, 8.01], [4.22, 6.09, 9.91], [4.23, 3.64, 11.34], [4.25, 3.64, 13.67], [4.2, 6.08, 15.09], [6.33, 4.89, 16.95], [4.22, 3.65, 18.73], [4.22, 6.09, 20.47], [6.33, 4.87, 22.35], [8.44, 1.22, 2.62], [6.33, 2.43, 4.49], [6.33, -0.0, 6.25], [8.45, 1.21, 8.01], [6.33, 2.44, 9.82], [6.33, 0.02, 11.34], [6.33, 0.04, 13.67], [6.33, 2.44, 15.07], [8.46, 1.21, 16.95], [6.33, 0.0, 18.73], [6.33, 2.43, 20.47], [8.44, 1.22, 22.35], [10.55, 4.87, 2.62], [8.44, 6.09, 4.5], [8.44, 3.66, 6.25], [10.55, 4.87, 8.0], [8.44, 6.09, 9.91], [8.42, 3.64, 11.34], [8.4, 3.64, 13.67], [8.46, 6.08, 15.09], [10.55, 4.87, 17.0], [8.44, 3.65, 18.73], [8.44, 6.09, 20.47], [10.55, 4.87, 22.35], [2.11, 0.0, 11.59]], "top_of_the_easiest_route_A": [[4.22, 1.22, 0.0], [2.11, 2.44, 1.96], [2.11, 2.44, 23.01], [6.33, 4.87, 0.0], [4.22, 6.09, 1.96], [4.22, 6.09, 23.01], [8.44, 1.22, 0.0], [6.33, 2.44, 1.96], [6.33, 2.44, 23.01], [10.55, 4.87, 0.0], [8.44, 6.09, 1.96], [8.44, 6.09, 23.01], [2.11, 0.0, 1.16], [2.11, 0.0, 23.81], [4.22, 3.65, 1.16], [4.22, 3.65, 23.81], [6.33, 0.0, 1.16], [6.33, 0.0, 23.81], [8.44, 3.65, 1.16], [8.44, 3.65, 23.81], [2.06, -0.03, 3.76], [4.14, 1.18, 5.36], [2.0, 2.37, 7.12], [1.98, -0.07, 8.79], [4.06, 1.18, 10.46], [2.13, 2.82, 12.39], [4.6, 1.48, 14.86], [2.25, 0.07, 16.1], [2.19, 2.51, 17.85], [4.29, 1.26, 19.69], [2.16, 0.02, 21.2], [4.17, 3.62, 3.77], [6.25, 4.83, 5.37], [4.11, 6.03, 7.11], [4.09, 3.58, 8.87], [6.1, 4.72, 10.58], [4.11, 6.0, 12.46], [6.38, 5.05, 14.34], [4.37, 3.77, 16.11], [4.34, 6.15, 17.84], [6.4, 4.92, 19.58], [4.28, 3.68, 21.2], [6.27, -0.03, 3.75], [8.36, 1.17, 5.35], [6.22, 2.38, 7.12], [6.17, -0.08, 8.72], [8.33, 1.13, 10.51], [6.32, 2.42, 12.48], [8.64, 1.21, 14.38], [6.47, 0.08, 16.25], [6.47, 2.51, 17.86], [8.52, 1.25, 19.59], [6.38, 0.03, 21.22], [8.38, 3.62, 3.75], [10.47, 4.83, 5.36], [8.32, 6.03, 7.13], [8.3, 3.6, 8.72], [10.42, 4.83, 10.45], [8.55, 5.87, 12.4], [10.69, 4.9, 14.4], [8.62, 3.76, 16.27], [8.54, 6.12, 17.84], [10.63, 4.91, 19.6], [8.49, 3.68, 21.23], [4.19, 1.21, 2.62], [2.04, 2.4, 4.49], [2.02, -0.05, 6.26], [4.1, 1.17, 7.98], [1.95, 2.37, 9.82], [1.9, -0.2, 11.3], [2.25, 2.48, 15.11], [4.31, 1.28, 17.14], [2.21, 0.05, 18.69], [2.17, 2.47, 20.48], [4.24, 1.23, 22.36], [6.3, 4.86, 2.62], [4.16, 6.05, 4.49], [4.13, 3.6, 6.27], [6.18, 4.8, 8.02], [4.03, 6.03, 9.8], [4.35, 3.67, 13.48], [4.31, 6.17, 15.1], [6.45, 4.96, 16.92], [4.31, 3.7, 18.68], [4.29, 6.12, 20.47], [6.35, 4.88, 22.35], [8.42, 1.2, 2.62], [6.26, 2.4, 4.49], [6.24, -0.05, 6.24], [8.31, 1.15, 7.96], [6.22, 2.33, 9.84], [6.2, -0.04, 11.31], [6.38, 0.08, 13.65], [6.65, 2.58, 15.16], [8.58, 1.27, 16.96], [6.41, 0.05, 18.73], [6.4, 2.48, 20.48], [8.46, 1.23, 22.34], [10.52, 4.86, 2.62], [8.37, 6.05, 4.5], [8.35, 3.6, 6.23], [10.44, 4.79, 7.97], [8.26, 5.99, 9.82], [8.33, 3.58, 11.3], [8.49, 3.68, 13.68], [8.59, 6.18, 15.08], [10.68, 4.94, 16.98], [8.53, 3.71, 18.74], [8.5, 6.12, 20.48], [10.57, 4.88, 22.35], [3.48, 0.84, 12.99]]}, "run_times": ["search for forms and paths on the learned potential PET-MAD (111 atoms): 814 s on 16 vCPUs (AMD EPYC).", "r²SCAN relaxations of forms, paths and saddles in the DFT code, 6 runs (111 atoms): 10 to 57 s each on one H100.", "force constants on the learned potential PET-MAD, from which DFT's optimiser starts, 3 runs (111 atoms): 37 to 62 s each on 8 vCPUs (AMD EPYC, Intel Xeon).", "search for forms and paths on the learned potential PET-MAD, 9 runs (111 to 127 atoms): 2 to 410 s each on 8 vCPUs (AMD EPYC, Intel Xeon).", "r²SCAN single point, with a search for lower electronic states, in the DFT code, 7 runs (111 to 112 atoms): 464 to 923 s each on 8 vCPUs (AMD EPYC, AMD EPYC 9755).", "PBEsol stresses of the perfect crystal, for its lattice, in the DFT code (2 atoms): 5 s on 16 vCPUs (AMD EPYC).", "PBEsol single point, with a search for lower electronic states, in the DFT code, 4 runs (111 to 112 atoms): 267 to 431 s each on 8 vCPUs (AMD EPYC, AMD EPYC 9755).", "RPBE stresses of the perfect crystal, for its lattice, in the DFT code (2 atoms): 5 s on 16 vCPUs (AMD EPYC).", "RPBE single point, with a search for lower electronic states, in the DFT code, 4 runs (111 to 112 atoms): 218 to 395 s each on 8 vCPUs (AMD EPYC, AMD EPYC 9755).", "r²SCAN relaxations of forms, paths and saddles in the DFT code, 9 runs (127 atoms): 195 to 668 s each on 8 vCPUs (AMD EPYC 9755).", "r²SCAN single point, with a search for lower electronic states, in the DFT code, 9 runs (127 to 432 atoms): 33 to 208 s each on one H100.", "PBEsol single point, with a search for lower electronic states, in the DFT code, 2 runs (127 atoms): 20 to 21 s each on one H100.", "RPBE single point, with a search for lower electronic states, in the DFT code, 2 runs (127 atoms): 28 to 31 s each on one H100.", "r²SCAN single point, with a search for lower electronic states, in the DFT code (128 atoms): 28 s on one H200.", "PBEsol single point, with a search for lower electronic states, in the DFT code (128 atoms): 17 s on one H200.", "RPBE single point, with a search for lower electronic states, in the DFT code (128 atoms): 17 s on one H200.", "r²SCAN relaxation (127 atoms): 142 s on 8 vCPUs (AMD EPYC 9755).", "r²SCAN relaxation (431 atoms): 25 s on one H100."]}